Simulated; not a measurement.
{"material": "I4/mmm K₂HgO₂(001) on P-43m Cu₃VSe₄(100)", "family": "junctions of semiconductors and insulators", "design": {"substrate": "Cu3VSe4", "film": "K2HgO2", "fit": 1}, "method": "One abrupt interface between two stoichiometric slabs in vacuum, at 0 K, with the film strained to the substrate. Indices are on the axes of each space group's standard setting. Each crystal was relaxed beforehand in r²SCAN+rVV10 in VASP. The learned potential PET-MAD ranked its faces and endings, and with D3 chose the arrangement, and but for magnetic metals and some other magnets set the film's thinning and inner displacements and each slab's far face, which DFT holds as they are. r²SCAN+rVV10 in our DFT code (PAW, 480 eV, dipole correction) relaxed up to 6 Å on each side of the interface, and the same atoms of each slab alone, for up to three pairs of endings. The values are those of the pair with the highest work of separation less the cost of its two cuts, which is the potential's. That pair's bare substrate is then looked up in a table, made once beforehand, of the slabs that this library's calculations relaxed for the same cut of that face. The lowest in the same cell and on the same k-mesh is taken, unless one on another mesh, or in a smaller cell that tiles this one, is clearly lower. Any with more paired anions is passed over. The table's slab is run as it stands, in this cell and on this k-mesh, and here it's 0.22 J/m² lower than the search's own. So the work of separation, the substrate's bare levels and the dipole are that slab's. The bare film is the search's own, and may not be its lowest. The field that carries the joined cell's band edges to the interface is still fitted with the search's own slab. Band edges are those of the unstrained bulk crystals in HSE06, plus any spin–orbit shift, lined up by the atoms' potentials in each slab's middle, and followed to the interface along any field there. The spin–orbit shifts of Cu₃VSe₄ and K₂HgO₂ are from r²SCAN in VASP.", "check_against_measurements": {"summary": "The valence offsets were compared with published measurements on 103 pairs, whatever face was measured, and the conduction offsets on 40, many of them derived from measured gaps. They were 0.91 and 0.93 eV off (root mean square). Half of the valence offsets were within 0.38 eV, but 19 missed by over 1 eV, and the worst by 3.9 eV. Sorted afterwards, those with a face that is said to be made neutral by a partly filled plane, or with a warning of a field, did no better than predicting no change, and those with a gap of over 6 eV were about 1.2 eV off. The work and the dipole are unchecked. About a fifth of the library was added after this comparison: most of its magnets, ordered alloys and semimetals, every crystal of over 24 atoms, and those with Pr, Nd or a noble gas.", "properties": {"valence offset": {"bar": "missed, with a mean error in a change of 0.92 eV, against a bar of 0.35 and 1.76 for predicting no change", "least_change_taken_as_resolved": "0.95 eV"}, "conduction offset": {"bar": "missed, with a mean error in a change of 0.70 eV, against a bar of 0.35 and 1.42 for predicting no change", "least_change_taken_as_resolved": "0.95 eV"}}}, "known_limit": "Our DFT code often warns that a k-mesh, which is shifted off Γ, lacks the crystal's symmetry. For 107 bulk crystals with that warning, the HSE06 gaps were within 0.1 eV of VASP's. Its effect on the slabs is untested.", "warnings": ["Nothing tests how far the two crystals would react in time, or whether this interface could be grown. Other faces, endings or oxygen contents can give very different values."], "caution": "Some of these results are doubtful; see the notes after them.", "substrate": {"formula": "Cu3VSe4", "space_group": "P-43m", "lattice_lengths_A": [5.546, 5.546, 5.546], "face": "(100)", "cells_in_the_ending": 2, "outer_planes_before_relaxing": "Cu, Se₄ at 1.4 Å, Cu₄V₂ at 2.8 Å", "on_the_relaxed_bare_face": "each element's outermost atom lies at a depth of 0.0 Å for Se, 1.3 Å for Cu and 1.4 Å for V", "hse06_gap_eV": 1.7, "r2scan_rvv10_gap_without_spin_orbit_coupling_eV": 0.99, "spin_orbit_coupling_included": true, "bare_ionisation_energy_eV": 5.93, "bare_electron_affinity_eV": 4.24}, "film": {"formula": "K2HgO2", "space_group": "I4/mmm", "lattice_lengths_A": [3.856, 3.856, 13.988], "face": "(001)", "cells_in_the_ending": 1, "outer_planes_before_relaxing": "K, O at 0.4 Å, Hg at 2.4 Å", "on_the_relaxed_bare_face": "each element's outermost atom lies at a depth of 0.0 Å for K, 0.4 Å for O and 2.3 Å for Hg", "note": "The lattice lengths are the unstrained crystal's, and the bare levels the strained film's.", "hse06_gap_eV": 3.28, "r2scan_rvv10_gap_without_spin_orbit_coupling_eV": 2.36, "spin_orbit_coupling_included": true, "bare_ionisation_energy_eV": 3.99, "bare_electron_affinity_eV": 0.71}, "fit": "4 cells of K₂HgO₂(001) on 2 of Cu₃VSe₄(100), with [100] along [011], in 61.5 Å² and 124 atoms; the film is strained by +1.7% and +1.7% in the plane and −0.5% along its normal", "values": {"valence_offset_eV": -0.47, "conduction_offset_eV": 1.11, "work_of_separation_J_per_m2": 0.57, "shortest_distance_across_A": 1.84, "interface_dipole_eV": -2.42, "alignment": "straddling (type I), with the lower conduction edge in Cu₃VSe₄ and the higher valence edge in Cu₃VSe₄"}, "standard_errors": {}, "definitions": {"valence_offset_eV": "The film's valence edge less the substrate's.", "conduction_offset_eV": "The film's conduction edge less the substrate's.", "work_of_separation_J_per_m2": "The energy to part the interface into two relaxed slabs, with the film still strained.", "shortest_distance_across_A": "The shortest distance between an atom of the substrate and one of the film.", "interface_dipole_eV": "How far joining raises the film's levels against the substrate's, from where a common vacuum level puts them."}, "search": ["the learned potential PET-MAD, with D3's dispersion, relaxed 32 placings, and has a work of separation of 0.84 J/m² for this one, against its own bare slabs", "Cu₃VSe₄(100) is made neutral by a partly filled outer plane, and ends, before relaxing and in 2 cells of its face, in Cu, Se₄ at 1.4 Å, Cu₄V₂ at 2.8 Å", "K₂HgO₂ ends, before relaxing and in one cell of its face, in K, O at 0.4 Å, Hg at 2.4 Å"], "other_endings": [], "bonding": "shortest distance across 1.84 Å (O–Cu, the film's atom first); contacts within 1.17 times their covalent radii and 0.7 Å of both atoms' shortest: O–Cu 1.6 per nm² at 1.84 Å, K–Se 13.0 per nm² at 3.39–3.54 Å", "structure": {"cell_A": [[5.546, 5.546, 0.0], [-5.546, 5.546, 0.0], [0.0, 0.0, 56.0]], "symbols": "Cu Se Se Se Se Cu Cu V Cu Cu V Se Se Se Se Cu Cu Se Se Se Se Cu Cu V Cu Cu V Se Se Se Se Cu Cu Se Se Se Se Cu Cu V Cu Cu V Se Se Se Se Cu Cu Se Se Se Se Cu Cu V Cu Cu V Se Se Se Se Cu K O Hg O K K O Hg O K K O Hg O K K O Hg O K K O Hg O K K O Hg O K K O Hg O K K O Hg O K K O Hg O K K O Hg O K K O Hg O K K O Hg O K", "substrate_atoms": 64, "positions_from_the_learned_potential_A": [[2.76, 2.77, 6.99], [-1.39, 9.7, 8.14], [1.38, 1.38, 8.14], [-1.47, 4.08, 8.09], [1.46, 7.0, 8.08], [0.02, 8.27, 9.48], [2.73, 5.56, 9.48], [-2.78, 8.31, 9.54], [-0.02, 2.81, 9.48], [-2.74, 5.52, 9.48], [2.77, 8.31, 9.45], [1.41, 4.13, 10.85], [-1.42, 6.96, 10.85], [1.41, 9.67, 10.83], [4.13, 6.96, 10.83], [2.77, 2.77, 12.26], [-2.77, 2.77, 12.26], [4.13, 4.13, 13.67], [-4.13, 6.96, 13.67], [-1.42, 4.13, 13.67], [1.42, 6.96, 13.67], [-0.0, 8.32, 15.03], [2.77, 5.55, 15.03], [2.77, 2.77, 15.03], [-0.0, 2.77, 15.03], [-2.77, 5.55, 15.03], [-2.77, 2.77, 15.03], [1.42, 4.13, 16.39], [-1.42, 6.96, 16.39], [1.42, 9.68, 16.39], [-1.42, 1.42, 16.39], [2.77, 2.77, 17.81], [-2.77, 2.77, 17.81], [4.13, 4.13, 19.22], [-4.13, 6.96, 19.22], [-1.42, 4.13, 19.22], [1.42, 6.96, 19.22], [-0.0, 8.32, 20.58], [2.77, 5.55, 20.58], [2.77, 2.77, 20.58], [-0.0, 2.77, 20.58], [-2.77, 5.55, 20.58], [-2.77, 2.77, 20.58], [1.42, 4.13, 21.94], [-1.42, 6.96, 21.94], [1.42, 9.68, 21.94], [-1.42, 1.42, 21.94], [-2.77, 8.33, 23.36], [-2.77, 2.78, 23.35], [-1.41, 9.68, 24.77], [-4.12, 6.97, 24.77], [-1.42, 4.14, 24.76], [1.42, 6.98, 24.76], [-0.0, 8.31, 26.13], [2.76, 5.55, 26.11], [2.77, 2.78, 26.13], [0.01, 2.8, 26.11], [-2.75, 5.56, 26.13], [-2.77, 2.78, 26.11], [1.44, 4.11, 27.47], [-1.45, 7.01, 27.49], [-4.13, 4.15, 27.49], [-1.4, 1.41, 27.46], [-2.78, 2.79, 28.8], [0.0, 2.76, 49.01], [-2.77, 8.31, 48.61], [2.77, 8.31, 46.64], [2.76, 8.3, 44.67], [-0.0, 2.76, 44.3], [2.77, 8.3, 42.06], [-0.0, 2.76, 41.69], [-0.0, 2.76, 39.7], [-0.0, 2.76, 37.72], [2.77, 8.3, 37.34], [-0.0, 2.76, 35.1], [-2.78, 8.31, 34.83], [2.8, 8.28, 32.6], [2.96, 8.1, 30.63], [0.22, 2.69, 30.28], [2.78, 5.54, 49.01], [0.0, 11.08, 48.61], [-0.0, 5.53, 46.64], [-0.01, 5.53, 44.67], [2.77, 5.53, 44.3], [-0.0, 5.53, 42.06], [2.77, 5.53, 41.69], [2.77, 5.53, 39.7], [2.77, 5.53, 37.72], [-0.0, 5.53, 37.34], [2.77, 5.53, 35.1], [5.53, 5.54, 34.77], [0.02, 5.5, 32.8], [0.05, 5.47, 30.84], [2.85, 5.32, 30.28], [-2.77, 5.54, 49.01], [0.0, 5.53, 48.61], [-0.0, 11.08, 46.64], [-0.01, 11.08, 44.67], [-2.78, 5.53, 44.3], [-0.0, 11.08, 42.06], [-2.78, 5.53, 41.69], [-2.78, 5.53, 39.7], [-2.78, 5.53, 37.72], [-0.0, 11.08, 37.34], [-2.78, 5.53, 35.1], [-0.01, 5.53, 34.78], [0.05, 11.03, 32.79], [0.13, 10.96, 30.83], [-2.69, 5.66, 30.31], [0.0, 8.31, 49.01], [2.78, 8.31, 48.61], [-2.77, 8.31, 46.64], [-2.78, 8.3, 44.67], [-0.0, 8.3, 44.3], [-2.78, 8.3, 42.06], [-0.0, 8.3, 41.69], [-0.0, 8.3, 39.7], [-0.0, 8.3, 37.72], [-2.78, 8.3, 37.34], [-0.0, 8.3, 35.1], [2.75, 8.33, 34.56], [-2.75, 8.29, 32.86], [-2.71, 8.26, 30.9], [-0.11, 8.23, 30.31]], "relaxed_positions_A": [[2.76, 2.77, 6.99], [-1.39, 9.7, 8.14], [1.38, 1.38, 8.14], [-1.47, 4.08, 8.09], [1.46, 7.0, 8.08], [0.02, 8.27, 9.48], [2.73, 5.56, 9.48], [-2.78, 8.31, 9.54], [-0.02, 2.81, 9.48], [-2.74, 5.52, 9.48], [2.77, 8.31, 9.45], [1.41, 4.13, 10.85], [-1.42, 6.96, 10.85], [1.41, 9.67, 10.83], [4.13, 6.96, 10.83], [2.77, 2.77, 12.26], [-2.77, 2.77, 12.26], [4.13, 4.13, 13.67], [-4.13, 6.96, 13.67], [-1.42, 4.13, 13.67], [1.42, 6.96, 13.67], [0.0, 8.32, 15.03], [2.77, 5.55, 15.03], [2.77, 2.77, 15.03], [0.0, 2.77, 15.03], [-2.77, 5.55, 15.03], [-2.77, 2.77, 15.03], [1.42, 4.13, 16.39], [-1.42, 6.96, 16.39], [1.42, 9.68, 16.39], [-1.42, 1.42, 16.39], [2.77, 2.77, 17.81], [-2.77, 2.77, 17.81], [4.13, 4.13, 19.22], [-4.13, 6.96, 19.22], [-1.42, 4.13, 19.22], [1.42, 6.96, 19.22], [0.0, 8.32, 20.58], [2.77, 5.55, 20.58], [2.77, 2.77, 20.58], [0.0, 2.77, 20.58], [-2.77, 5.55, 20.58], [-2.77, 2.77, 20.58], [1.42, 4.13, 21.94], [-1.42, 6.96, 21.94], [1.42, 9.68, 21.94], [-1.42, 1.42, 21.94], [-2.77, 8.32, 23.35], [-2.77, 2.78, 23.34], [-1.41, 9.68, 24.76], [-4.13, 6.96, 24.76], [-1.42, 4.14, 24.76], [1.42, 6.98, 24.76], [-0.01, 8.31, 26.12], [2.75, 5.54, 26.1], [2.77, 2.78, 26.13], [0.02, 2.8, 26.1], [-2.75, 5.57, 26.12], [-2.77, 2.78, 26.11], [1.45, 4.11, 27.47], [-1.45, 7.01, 27.48], [-4.13, 4.14, 27.49], [-1.41, 1.41, 27.45], [-2.78, 2.78, 28.79], [0.0, 2.77, 49.01], [-2.77, 8.31, 48.62], [2.77, 8.31, 46.64], [2.76, 8.31, 44.67], [-0.01, 2.76, 44.31], [2.77, 8.31, 42.07], [-0.01, 2.76, 41.69], [-0.01, 2.76, 39.71], [-0.0, 2.76, 37.72], [2.77, 8.31, 37.34], [-0.0, 2.76, 35.11], [-2.79, 8.31, 34.82], [2.79, 8.29, 32.59], [2.96, 8.12, 30.61], [0.22, 2.68, 30.31], [2.77, 5.54, 49.01], [0.0, 11.09, 48.62], [-0.0, 5.54, 46.64], [-0.01, 5.53, 44.67], [2.77, 5.54, 44.31], [-0.0, 5.54, 42.07], [2.77, 5.54, 41.69], [2.77, 5.53, 39.71], [2.77, 5.54, 37.72], [-0.01, 5.54, 37.34], [2.77, 5.54, 35.11], [5.53, 5.55, 34.76], [0.03, 5.5, 32.8], [0.06, 5.47, 30.84], [2.86, 5.32, 30.31], [-2.77, 5.54, 49.01], [0.0, 5.54, 48.62], [-0.0, 11.08, 46.64], [-0.01, 11.08, 44.67], [-2.78, 5.54, 44.31], [-0.0, 11.08, 42.07], [-2.78, 5.54, 41.69], [-2.78, 5.53, 39.71], [-2.78, 5.54, 37.72], [-0.01, 11.08, 37.34], [-2.78, 5.54, 35.11], [-0.01, 5.54, 34.77], [0.05, 11.04, 32.79], [0.12, 10.97, 30.83], [-2.69, 5.65, 30.34], [0.0, 8.31, 49.01], [2.78, 8.31, 48.62], [-2.77, 8.31, 46.64], [-2.78, 8.31, 44.67], [-0.01, 8.31, 44.31], [-2.78, 8.31, 42.07], [-0.01, 8.31, 41.69], [-0.01, 8.31, 39.71], [-0.0, 8.31, 37.72], [-2.78, 8.31, 37.34], [-0.0, 8.31, 35.11], [2.74, 8.34, 34.54], [-2.75, 8.28, 32.86], [-2.7, 8.25, 30.9], [-0.1, 8.23, 30.34]], "largest_force_eV_per_A": 0.05}, "notes_on_the_results": {"warnings": ["Cu₃VSe₄'s bare levels, and so the dipole, are those of its partly filled plane, and may be far from a real surface's. So may the line-up, where the crystals hardly bond.", "Alone, the slab of Cu₃VSe₄ has rearranged, moving an atom of Cu by 3.9 Å. Its bare levels are that slab's, and the work is measured against it.", "The method joins the film to the table's slab again only where under 0.5 J/m² of work is left, so this joined cell is the search's own, and may not be the lowest. A lower one would have a higher work, and could have another line-up and dipole.", "The comparison with measurements had each search's own bare slabs and joined cell, so it doesn't test a work that is found this way."]}, "run_times": ["structure search with the learned potential PET-MAD and D3 (124 atoms): 171 s on 16 vCPUs (AMD EPYC).", "r²SCAN+rVV10 potentials and edges of a bulk crystal in our DFT code, 2 runs (5 to 8 atoms): 6 to 7 s each on 16 vCPUs (AMD EPYC, Intel Xeon).", "HSE06 band edges of a bulk crystal in our DFT code, 2 runs (5 to 8 atoms): 10 to 11 s each on 16 vCPUs (AMD EPYC, Intel Xeon).", "r²SCAN+rVV10 relaxation of a slab in our DFT code, 3 runs (60 to 124 atoms): 35 to 168 s each on 16 vCPUs (AMD EPYC).", "r²SCAN+rVV10 single point of a slab in our DFT code, 3 runs (60 to 124 atoms): 40 to 352 s each on 16 vCPUs (AMD EPYC, Intel Xeon).", "r²SCAN+rVV10 single point of the table's slab in our DFT code (64 atoms): 89 s on 16 vCPUs (AMD EPYC).", "HSE06 band edges of Cu₃VSe₄, at listed points and over the zone, in our DFT code (8 atoms): 19 s on 16 vCPUs (AMD EPYC).", "HSE06 band edges of K₂HgO₂, at listed points and over the zone, in our DFT code (5 atoms): 9 s on 16 vCPUs (AMD EPYC)."]}